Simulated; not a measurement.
{"formula": "Mn3Sn", "space_group": "Pmmn", "property": "a calculation that gave no result", "of": {"calculation": "magnetocrystalline anisotropy", "settings": {"functional": "r2SCAN", "self-consistent": false}}, "method": {"name": "magnetocrystalline anisotropy, for the crystal as relaxed in r²SCAN", "program": "dft"}, "notes": ["The remaining notes are on the crystal's structure and ground state.", "r²SCAN can give a metal moments that are too large, or that the real one lacks, and can choose the wrong order.", "r²SCAN's large moments on Mn made several metals' volumes over 5% too large in our tests."], "caution": "The crystal's structure or ground state is in some doubt; see the notes after the results.", "structure": {"origin_choice": 2, "cell": {"a": 4.68, "b": 5.731, "c": 4.84}, "sites": [["Mn", "2a", 0.25, 0.25, 0.1975], ["Mn", "4e", 0.25, 0.0012, 0.6795], ["Sn", "2b", 0.25, 0.75, 0.1831]], "relaxed_in": "r²SCAN", "starting_structure": "a guess, made by putting other elements into another crystal's structure, and relaxing or resizing it with learned potentials"}, "ground_state": {"method": "r²SCAN", "program": "dft", "energy_above_hull_meV_per_atom": 12, "magnetic_order": "ferrimagnetic", "kind_of_order_is_decided_in_this_method": false}, "notes_on_the_results": {"notes": ["The anisotropy is not settled, since the spins' response to spin–orbit coupling comes out unstable. An unstable response may be the method's fault, or the calculated collinear order may be no minimum.", "The remaining notes are on the crystal's structure and ground state.", "The crystal lies 12 meV per atom above another structure of this formula, one built by analogy with a form of Ni₃Sn, in space group Pm-3m.", "The magnetic order is undecided, since the lowest states are too close to rank with confidence."]}, "run_times": {"this_calculation": ["r²SCAN single point with force-theorem magnetic anisotropy, stopped by an error, 3 runs (8 atoms, 400 k-points, spin-polarised): 54 to 90 s each on 16 vCPUs (AMD EPYC), summing to 3.4 min."]}}